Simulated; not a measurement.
{"formula": "ScGaS3", "space_group": "Pnma", "property": "phonon spectrum", "method": {"name": "harmonic phonons by finite displacements in r²SCAN", "program": "The DFT code for the forces and phonopy 4.13 for the interpolation, with our own scripts for the force constants and sums", "known_error": "In our tests of r²SCAN on insulators without moments, the highest optical frequency at Γ, without any longitudinal shift, was typically 1.3% from the measured one (91 crystals) and the entropy at 298 K 1.2% (62), with nine in ten within about 6 and 4%, but one soft polar mode was 30% too low."}, "notes": ["The force constants are from frozen waves at 8 distinct wavevectors, on a superlattice that is at least 7 Å across.", "The LO–TO splitting is from Born charges and ε∞ found by perturbation theory with r²SCAN.", "The optical frequencies at Γ are without the shift of the longitudinal modes.", "On a superlattice under 10 Å across the displacements may be off by 5% or more, since it has few of the long waves on which they rest.", "The sums over the modes are given whether or not the crystal survives to each temperature, and leave out anharmonicity and thermal expansion.", "An instability between the calculated wavevectors could be missed, as could a weak one to a uniform strain.", "The Debye temperature is that of a Debye spectrum with the same mean frequency, and can lie far from the usual one, which rests on the sound waves.", "The dispersion's lines are in the reciprocal axes of the conventional cell, and run from Γ up to the wave that doubles the primitive cell. A point with * is interpolated, which is least sure for the lowest branches, and can make a real mode imaginary. At ζ = 0 the longitudinal modes have their shift for that direction. On a superlattice under 10 Å across, a low mode with * can be off by half or more, as one was in our test of HfVGe.", "Wavevectors q are in the reciprocal axes of the conventional cell.", "The remaining notes are on the crystal's structure and ground state.", "The gap in r²SCAN is typically 20 to 30% too narrow, by our tests."], "values": {"has_imaginary_modes": false, "highest_frequency_cm-1": 415, "optical_frequencies_at_gamma_cm-1": [31, 52, 58, 66, 71, 71, 75, 86, 88, 106, 118, 119, 122, 124, 127, 132, 144, 176, 191, 196, 200, 204, 207, 208, 211, 231, 231, 233, 245, 247, 249, 261, 261, 262, 262, 264, 268, 292, 296, 300, 311, 311, 312, 312, 326, 330, 333, 335, 345, 365, 369, 370, 379, 389, 392, 393, 403], "highest_longitudinal_frequency_at_gamma_cm-1": 415, "frequencies_at_zone_boundary_cm-1": {"q = (0, 0, 1/2)": [32, 32, 33, 33, 55, 55, 64, 64, 66, 66, 83, 83, 113, 113, 116, 116, 126, 126, 148, 148, 175, 175, 205, 205, 208, 208, 210, 210, 223, 223, 245, 245, 248, 248, 261, 261, 262, 262, 275, 275, 299, 299, 311, 311, 312, 312, 327, 327, 336, 336, 346, 346, 366, 366, 372, 372, 395, 395, 403, 403], "q = (1/2, 0, 1/2)": [32, 32, 39, 39, 54, 54, 60, 60, 60, 60, 96, 96, 116, 116, 124, 124, 126, 126, 134, 134, 178, 178, 206, 206, 206, 206, 209, 209, 220, 220, 240, 240, 257, 257, 261, 261, 262, 262, 270, 270, 295, 295, 311, 311, 312, 312, 322, 322, 330, 330, 342, 342, 364, 364, 371, 371, 404, 404, 408, 408], "q = (1/2, 0, 0)": [40, 40, 42, 42, 55, 55, 59, 59, 67, 67, 78, 78, 116, 116, 117, 117, 124, 124, 160, 160, 162, 162, 206, 206, 209, 209, 209, 209, 219, 219, 242, 242, 252, 252, 261, 261, 262, 262, 274, 274, 291, 291, 311, 311, 312, 312, 327, 327, 331, 331, 340, 340, 365, 365, 372, 372, 401, 401, 410, 410], "q = (0, 1/2, 0)": [93, 93, 97, 97, 105, 105, 105, 105, 121, 121, 123, 123, 134, 134, 152, 152, 174, 174, 175, 175, 196, 196, 202, 202, 216, 216, 222, 222, 229, 229, 244, 244, 259, 259, 260, 260, 278, 278, 282, 282, 306, 306, 308, 308, 329, 329, 331, 331, 344, 344, 346, 346, 354, 354, 354, 354, 371, 371, 378, 378], "q = (0, 1/2, 1/2)": [94, 94, 98, 98, 107, 107, 108, 108, 112, 112, 124, 124, 133, 133, 156, 156, 168, 168, 178, 178, 195, 195, 210, 210, 212, 212, 214, 214, 236, 236, 239, 239, 260, 260, 261, 261, 278, 278, 281, 281, 306, 306, 308, 308, 329, 329, 332, 332, 344, 344, 345, 345, 354, 354, 354, 354, 371, 371, 379, 379], "q = (1/2, 1/2, 0)": [95, 95, 95, 95, 108, 108, 108, 108, 117, 117, 117, 117, 145, 145, 145, 145, 173, 173, 173, 173, 204, 204, 204, 204, 216, 216, 216, 216, 233, 233, 233, 233, 259, 259, 259, 259, 282, 282, 282, 282, 307, 307, 307, 307, 330, 330, 330, 330, 345, 345, 345, 345, 354, 354, 354, 354, 374, 374, 374, 374], "q = (1/2, 1/2, 1/2)": [95, 95, 95, 95, 105, 105, 105, 105, 120, 120, 120, 120, 146, 146, 146, 146, 172, 172, 172, 172, 204, 204, 204, 204, 213, 213, 213, 213, 235, 235, 235, 235, 260, 260, 260, 260, 282, 282, 282, 282, 307, 307, 307, 307, 330, 330, 330, 330, 345, 345, 345, 345, 354, 354, 354, 354, 374, 374, 374, 374]}, "dispersion_cm-1": {"(ζ, 0, 0)": {"ζ = 0": [0, 0, 0, 31, 52, 58, 66, 71, 71, 75, 86, 88, 106, 118, 119, 122, 124, 127, 132, 144, 176, 191, 196, 200, 204, 207, 208, 211, 231, 231, 233, 245, 247, 260, 261, 261, 262, 262, 264, 274, 292, 296, 311, 311, 312, 312, 320, 330, 333, 334, 335, 345, 365, 370, 371, 379, 392, 393, 403, 415], "ζ = 1/4*": [21, 24, 30, 38, 53, 54, 64, 67, 72, 73, 81, 83, 110, 115, 120, 121, 122, 126, 143, 150, 172, 179, 203, 204, 205, 207, 207, 210, 222, 227, 239, 245, 246, 258, 261, 261, 262, 262, 268, 275, 292, 294, 311, 311, 312, 312, 322, 330, 332, 333, 337, 343, 364, 368, 371, 375, 396, 398, 405, 414], "ζ = 1/2": [40, 40, 42, 42, 55, 55, 59, 59, 67, 67, 78, 78, 116, 116, 117, 117, 124, 124, 160, 160, 162, 162, 206, 206, 209, 209, 209, 209, 219, 219, 242, 242, 252, 252, 261, 261, 262, 262, 274, 274, 291, 291, 311, 311, 312, 312, 327, 327, 331, 331, 340, 340, 365, 365, 372, 372, 401, 401, 410, 410]}, "(0, ζ, 0)": {"ζ = 0": [0, 0, 0, 31, 52, 58, 66, 71, 71, 75, 86, 88, 106, 118, 119, 122, 124, 127, 132, 144, 176, 191, 196, 200, 204, 208, 211, 212, 231, 231, 233, 245, 247, 249, 261, 262, 262, 264, 268, 292, 296, 299, 300, 311, 311, 312, 326, 330, 333, 335, 345, 365, 369, 371, 379, 386, 389, 392, 393, 403], "ζ = 1/4*": [52, 61, 63, 79, 81, 89, 90, 97, 103, 104, 109, 110, 125, 128, 136, 141, 164, 166, 172, 173, 185, 191, 205, 206, 209, 215, 219, 221, 226, 229, 240, 241, 244, 256, 256, 256, 276, 278, 279, 281, 296, 299, 310, 316, 325, 326, 330, 331, 334, 335, 341, 352, 354, 365, 369, 373, 373, 374, 384, 387], "ζ = 1/2": [93, 93, 97, 97, 105, 105, 105, 105, 121, 121, 123, 123, 134, 134, 152, 152, 174, 174, 175, 175, 196, 196, 202, 202, 216, 216, 222, 222, 229, 229, 244, 244, 259, 259, 260, 260, 278, 278, 282, 282, 306, 306, 308, 308, 329, 329, 331, 331, 344, 344, 346, 346, 354, 354, 354, 354, 371, 371, 378, 378]}, "(0, 0, ζ)": {"ζ = 0": [0, 0, 0, 31, 52, 58, 66, 71, 72, 75, 86, 88, 106, 118, 119, 122, 124, 127, 132, 144, 176, 191, 197, 200, 204, 207, 208, 211, 231, 231, 240, 245, 247, 249, 261, 261, 262, 262, 268, 281, 296, 300, 311, 311, 312, 312, 326, 330, 332, 335, 345, 347, 365, 369, 372, 379, 389, 392, 403, 403], "ζ = 1/4*": [17, 19, 28, 36, 45, 61, 66, 66, 69, 73, 85, 85, 108, 117, 118, 120, 125, 127, 130, 158, 166, 188, 199, 204, 206, 207, 209, 211, 227, 228, 243, 245, 247, 249, 261, 261, 262, 262, 270, 279, 297, 300, 311, 311, 312, 312, 326, 330, 332, 336, 345, 347, 367, 368, 370, 376, 392, 394, 403, 403], "ζ = 1/2": [32, 32, 33, 33, 55, 55, 64, 64, 66, 66, 83, 83, 113, 113, 116, 116, 126, 126, 148, 148, 175, 175, 205, 205, 208, 208, 210, 210, 223, 223, 245, 245, 248, 248, 261, 261, 262, 262, 275, 275, 299, 299, 311, 311, 312, 312, 327, 327, 336, 336, 346, 346, 366, 366, 372, 372, 395, 395, 403, 403]}}, "density_of_states": {"bin_width_cm-1": 25, "percent_of_modes": [0, 2, 5, 7, 8, 5, 6, 3, 11, 7, 7, 7, 6, 11, 9, 5, 1]}, "mean_frequency_cm-1": 229, "mean_frequency_by_element_cm-1": {"Sc": 210, "Ga": 180, "S": 252}, "debye_temperature_of_the_mean_frequency_K": 440, "widest_gap_cm-1": 0, "zero_point_energy_meV_per_atom": 42.7, "vibrational_free_energy_meV_per_atom": {"50 K": 42, "100 K": 40, "200 K": 26, "298 K": 2, "600 K": -111, "1000 K": -320}, "vibrational_entropy_J_per_K_mol_atoms": {"50 K": 2.3, "100 K": 7.8, "200 K": 18.8, "298 K": 27.2, "600 K": 43.5, "1000 K": 56.0}, "isochoric_heat_capacity_J_per_K_mol_atoms": {"50 K": 4.6, "100 K": 11.7, "200 K": 19.5, "298 K": 22.2, "600 K": 24.2, "1000 K": 24.7}, "isochoric_specific_heat_at_298_K_J_per_g_K": 0.527, "mean_on_site_force_constant_N_per_m": {"Sc": 141, "Ga": 182, "S": 137}, "rms_displacement_along_one_axis_at_298_K_Å": {"Sc": 0.104, "Ga": 0.108, "S": 0.104}, "rms_displacement_along_one_axis_at_0_K_Å": {"Sc": 0.049, "Ga": 0.045, "S": 0.052}, "rms_displacement_by_axis_at_298_K_Å": {"Sc": {"a": 0.114, "b": 0.089, "c": 0.106}, "Ga": {"a": 0.119, "b": 0.094, "c": 0.109}, "S": {"a": 0.111, "b": 0.094, "c": 0.106}}}, "structure": {"cell": {"a": 10.079, "b": 3.709, "c": 12.347}, "sites": [["Sc", "4c", 0.103, 0.25, 0.1149], ["Ga", "4c", 0.2689, 0.25, 0.7997], ["S", "4c", 0.0817, 0.25, 0.9017], ["S", "4c", 0.0995, 0.25, 0.3269], ["S", "4c", 0.2278, 0.25, 0.6181]], "relaxed_in": "r²SCAN", "starting_structure": "a guess, made by putting other elements into another crystal's structure, and relaxing or resizing it with learned potentials"}, "ground_state": {"method": "r²SCAN", "program": "dft", "energy_above_hull_meV_per_atom": 3, "magnetic_order": "none"}, "notes_on_the_results": {"notes": ["The zone's boundary is listed only where a wave doubles the cell. The softest mode there has 44% of its kinetic energy on S, 35% on Ga and 21% on Sc, and moves the atoms mostly along b.", "The spectrum has no gap wider than 6 cm⁻¹."]}, "run_times": {"this_property": ["r²SCAN single point (20 atoms, 48 k-points): 26 s on 4 vCPUs (AMD EPYC).", "r²SCAN single point, 82 runs: from 9 s (20 atoms, 48 k-points) to 31 s (40 atoms, 24 k-points) on 16 vCPUs (AMD EPYC), summing to 29 min.", "r²SCAN DFPT permittivity and Born charges with their ground state (20 atoms, 40 k-points, further k-points of its own for the field's response): 42 s on 16 vCPUs (AMD EPYC).", "phonopy, phonon spectrum and thermal properties from given force constants (20 atoms): 3 s on 4 vCPUs (AMD EPYC).", "phonopy, phonon density of states from given force constants (20 atoms): 2 s on 4 vCPUs (AMD EPYC).", "phonopy, phonon dispersion from given force constants (20 atoms): 1 s on 4 vCPUs (AMD EPYC).", "Together these used 8.0 vCPU-hours."]}}